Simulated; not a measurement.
{"step": "SiHBr3* → SiBr3* + H*", "face": "C54-TiSi₂(131)", "method": "r²SCAN+rVV10 single points in two plane-wave PAW programs, our DFT code and VASP 6.6.1 (at 600 eV, mostly on its GW or hard potentials, with real-space projectors and from a rough start in RPBE), on a saddle and the minima on its two sides, as rev-vdW-DF2 made them from a learned potential's path. They share the slab of 72 atoms, the k-mesh and the smearing. Both values are without spin, so that they can be compared. rev-vdW-DF2 found no moment at the saddle, though r²SCAN may have a lower, magnetic state. The minima needn't be the lowest states of the reactants and products, and a star marks what is adsorbed. This tests the programs, and says nothing of the functional's own error.", "bonded": {"before": "Br to 1 Ti (×2)", "top": "Br to 1 Ti (×2)", "after": "Br to 1 Ti (×2); Si to 1 Si; H to 1 Si and 1 Ti"}, "top_above_the_minimum_before_it_eV": {"our DFT code": 0.086, "VASP": 0.086, "difference": "0.000 eV, of values near zero"}, "top_above_the_minimum_after_it_eV": {"our DFT code": 0.808, "VASP": 0.804, "difference": "0.004 eV, 0.5% of their mean size"}, "run_times": ["r²SCAN+rVV10 single point on a slab in our DFT code, with a search for lower electronic states, 3 runs (77 atoms): 79 to 111 s each on 16 vCPUs (AMD EPYC, Intel Xeon)."]}